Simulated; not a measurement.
{"material": "P6₃/mmc Tb(10-11) on Pnma Ca₃SiO(001)", "family": "metals on semiconductors and insulators", "design": {"substrate": "Ca3SiO", "film": "Tb", "fit": 1}, "method": "One abrupt interface between two stoichiometric slabs in vacuum, at 0 K, with the film strained to the substrate. Indices are on the axes of each space group's standard setting. Each crystal was relaxed beforehand in r²SCAN+rVV10 in VASP. The learned potential PET-MAD ranked its faces and endings, and with D3 chose the arrangement, and but for magnetic metals and some other magnets set the film's thinning and inner displacements and each slab's far face, which DFT holds as they are. r²SCAN+rVV10 in our DFT code (PAW, 480 eV, dipole correction) relaxed up to 6 Å on each side of the interface, and the same atoms of each slab alone, for up to three pairs of endings. The values are those of the pair with the highest work of separation less the cost of its two cuts, which is the potential's less what the bare slabs gain in DFT. Band edges are those of the unstrained bulk crystals in HSE06, plus any spin–orbit shift from r²SCAN in VASP, lined up by the atoms' potentials in each slab's middle, and followed to the interface along any field there.", "check_against_measurements": {"summary": "The barriers were compared with published measurements on 249 pairs, whatever face was measured and with a pair's two barriers related by its measured gap, and were 0.45 eV off for electrons and 0.53 for holes (root mean square), with the largest misses on wide gaps. Their differences between two substrates under one metal beat predicting none, though for electrons only narrowly without the gaps of over 5 eV, but those between two metals on one substrate didn't: they were 0.44 eV off against 0.38, though 70% of those measured at 0.2 eV or more had the right sign. The works were compared with those of 62 pairs, mostly from liquid drops on ceramics or glass and then raised by 28% (the median by which the solid metals' calculated surface energies exceed their liquids' measured surface tensions), and were 0.76 J/m² too high on average, most of all on nitrides, SiC and diamond, and their differences were worse than predicting none (1.04 against 0.54 J/m²). The dipole is unchecked. Where two metals' barriers were calculated to differ by 0.65 eV or more, the measured difference was typically a third of that, so a ranking of metals is the calculation's, and may not hold in real contacts. The 25 electron barriers that were calculated at 0.6 eV or less, with 1.5 eV or more for holes, were 0.5 eV too low on average. About a fifth of the library was added after this comparison: most of its magnets, ordered alloys and semimetals, every crystal of over 24 atoms, and those with Pr, Nd or a noble gas. Eleven electron barriers with those metals, seven of them Cr's, were then 0.77 eV off, or 0.43 without Cr on BN, which was 2.2 eV too low. Three more were stopped unfinished.", "properties": {"electron barrier": {"bar": "missed, with an error in a change of substrate of 0.63 eV, against a bar of 0.40 and 1.31 for predicting no change", "least_change_taken_as_resolved": "0.65 eV"}, "hole barrier": {"bar": "missed, with an error in a change of substrate of 0.80 eV, against a bar of 0.40 and 1.71 for predicting no change", "least_change_taken_as_resolved": "0.8 eV"}}, "failed": {"a barrier's change between two metals on one substrate": "an error of 0.44 eV, against a bar of 0.40 and 0.38 for predicting no change", "work of separation": "an error in a change of 1.04 J/m², against a bar of 0.45 and 0.54 for predicting no change"}}, "known_limit": "Against measurements of liquid metals on crystals with a gap, this method's works of separation did worse than predicting no change. They are those of ideal, clean faces, and can be many times the measured ones, above all on diamond, SiC and nitrides. Where our DFT code holds a lanthanide's 4f shell in the core, it uses pslibrary's PAW files with an added f projector. That projector was set by agreement with VASP, so a repeat in VASP isn't wholly independent.", "warnings": ["The 4f electrons of Tb are held in the core, as for a trivalent atom, by pslibrary's PAW files with an added f projector that was set by agreement with VASP.", "Nothing tests how far the two crystals would react in time, or whether this interface could be grown. Other faces, endings or oxygen contents can give very different values."], "caution": "Some of these results are doubtful; see the notes after them.", "substrate": {"formula": "Ca3SiO", "space_group": "Pnma", "lattice_lengths_A": [6.632, 9.374, 6.652], "face": "(001)", "cells_in_the_ending": 1, "outer_planes_before_relaxing": "Ca₂, CaSi₂O₂ at 1.6 Å, Ca at 1.8 Å (the cut goes through a plane of Ca₄, and leaves it partly filled, with Ca₂)", "on_the_relaxed_bare_face": "each element's outermost atom lies at a depth of 0.0 Å for Ca, 1.2 Å for O and 1.4 Å for Si", "hse06_gap_eV": 0.55, "r2scan_rvv10_gap_without_spin_orbit_coupling_eV": 0.27, "spin_orbit_coupling_included": false, "bare_ionisation_energy_eV": 1.96, "bare_electron_affinity_eV": 1.4}, "film": {"formula": "Tb", "space_group": "P6_3/mmc", "lattice_lengths_A": [3.636, 3.636, 5.632], "face": "(10-11)", "cells_in_the_ending": 1, "outer_planes_before_relaxing": "Tb, Tb at 0.5 Å, Tb at 2.7 Å", "note": "The lattice lengths are the unstrained crystal's, and the bare levels the strained film's.", "bare_work_function_eV": 3.18}, "fit": "5 cells of Tb(10-11) on 2 of Ca₃SiO(001), with [4-51-3] along [110], in 124.3 Å² and 190 atoms; the film is strained by +3.1% and +2.8% in the plane and −2.0% along its normal", "values": {"electron_barrier_eV": 0.5, "hole_barrier_eV": 0.05, "work_of_separation_J_per_m2": 1.2, "shortest_distance_across_A": 2.32, "interface_dipole_eV": 1.28}, "standard_errors": {"electron_barrier_eV": 0.2, "hole_barrier_eV": 0.2, "interface_dipole_eV": 0.2, "shortest_distance_across_A": 0.02}, "definitions": {"electron_barrier_eV": "The substrate's conduction edge less the Fermi level.", "hole_barrier_eV": "The Fermi level less the substrate's valence edge.", "work_of_separation_J_per_m2": "The energy to part the interface into two relaxed slabs, with the film still strained.", "shortest_distance_across_A": "The shortest distance between an atom of the substrate and one of the film.", "interface_dipole_eV": "How far joining raises the film's levels against the substrate's, from where a common vacuum level puts them.", "standard_errors": "Rough allowances for tied endings, a field in a slab, charge in r²SCAN's bands or a semimetal's gap on the k-mesh. They aren't statistical, and leave out the method's own error."}, "search": ["the learned potential PET-MAD, with D3's dispersion, relaxed 48 placings of 3 pairs of endings, and has a work of separation of 1.25 J/m² for this one", "Ca₃SiO ends, before relaxing and in one cell of its face, in Ca₂, CaSi₂O₂ at 1.6 Å, Ca at 1.8 Å (the cut goes through a plane of Ca₄, and leaves it partly filled, with Ca₂)", "Tb ends, before relaxing and in one cell of its face, in Tb, Tb at 0.5 Å, Tb at 2.7 Å", "the potential has no spin, and was given Y in place of Tb"], "other_endings": ["in the same DFT with Ca₃SiO ending in Ca₂, CaSi₂O₂ at 1.7 Å, Ca at 1.9 Å (the cut goes through a plane of Ca₄, and leaves it partly filled, with Ca₂), which ranks 0.03 J/m² behind: electron barrier 0.48 eV, hole barrier 0.08 eV, dipole +1.28 eV and work of separation 1.20 J/m², with a bare ionisation energy of 1.97 eV for Ca₃SiO and Tb–O nearest across (its joined cell's furthest atom, of Tb, moved 1.59 Å; less sure, for charge in r²SCAN's own bands, a rearranged joined cell and a slab that may have changed form)", "in the same DFT with Ca₃SiO ending in Ca₂, CaSi₂O₂ at 1.7 Å, Ca at 1.9 Å (the cut goes through a plane of Ca₄, and leaves it partly filled, with Ca₂), which ranks 0.09 J/m² behind: electron barrier 0.39 eV, hole barrier 0.16 eV, dipole +1.44 eV and work of separation 1.14 J/m², with a bare ionisation energy of 1.90 eV for Ca₃SiO and Tb–O nearest across (its joined cell's furthest atom, of Tb, moved 2.85 Å; less sure, for charge in r²SCAN's own bands, a rearranged joined cell and the start of a reaction or of mixing)", "another pair of endings ties with the first, in this ranking or in the potential's alone, so its values could have come first"], "bonding": "shortest distance across 2.32 Å (Tb–O, the film's atom first); contacts within 1.17 times their covalent radii and 0.7 Å of both atoms' shortest: Tb–O 0.8 per nm² at 2.32 Å, Tb–Si 3.2 per nm² at 3.04–3.14 Å, Tb–Ca 12.9 per nm² at 3.29–4.09 Å", "structure": {"cell_A": [[6.632, 9.374, 0.0], [-6.632, 9.374, 0.0], [0.0, 0.0, 50.4]], "symbols": "Ca Ca Ca Si O O Si Ca Ca Ca Ca Ca Ca Si O O Si Ca Ca Ca Ca Ca Ca Si O O Si Ca Ca Ca Ca Ca Ca Si O O Si Ca Ca Ca Ca Ca Ca Si O O Si Ca Ca Ca Ca Ca Ca Si O O Si Ca Ca Ca Ca Ca Ca Si O O Si Ca Ca Ca Ca Ca Ca Si O O Si Ca Ca Ca Ca Ca Ca Si O O Si Ca Ca Ca Ca Ca Ca Si O O Si Ca Ca Ca Ca Ca Ca Si O O Si Ca Ca Ca Ca Ca Ca Si O O Si Ca Ca Ca Ca Ca Ca Si O O Si Ca Ca Ca Ca Ca Ca Si O O Si Ca Ca Ca Tb Tb Tb Tb Tb Tb Tb Tb Tb Tb Tb Tb Tb Tb Tb Tb Tb Tb Tb Tb Tb Tb Tb Tb Tb Tb Tb Tb Tb Tb Tb Tb Tb Tb Tb Tb Tb Tb Tb Tb Tb Tb Tb Tb Tb Tb Tb Tb Tb Tb", "substrate_atoms": 140, "positions_from_the_learned_potential_A": [[-5.48, 9.38, 7.5], [1.15, 4.69, 7.5], [3.47, 7.03, 8.57], [0.1, 11.72, 8.87], [3.13, 4.71, 8.69], [-3.5, 9.35, 8.69], [0.13, 7.03, 8.93], [-3.25, 11.72, 8.75], [5.11, 9.33, 10.15], [-1.52, 14.11, 10.15], [1.83, 9.25, 10.58], [1.83, 4.8, 10.58], [-0.0, 2.34, 11.88], [3.39, 7.03, 12.04], [0.0, 4.67, 12.06], [0.0, 0.01, 12.06], [-3.3, 11.72, 12.04], [-0.07, 16.41, 12.19], [-1.7, 9.53, 13.64], [-1.7, 13.91, 13.64], [-5.02, 9.53, 13.73], [1.61, 4.53, 13.73], [3.31, 7.03, 15.13], [-0.02, 11.72, 15.35], [3.32, 4.69, 15.35], [-3.32, 9.37, 15.35], [0.02, 7.03, 15.35], [-3.31, 11.72, 15.57], [5.02, 9.22, 16.97], [-1.61, 14.22, 16.97], [1.7, 9.22, 17.06], [1.7, 4.84, 17.06], [0.0, 2.34, 18.46], [3.33, 7.03, 18.67], [0.0, 4.69, 18.68], [0.0, 0.0, 18.68], [-3.33, 11.72, 18.68], [-0.0, 16.41, 18.89], [-1.7, 9.53, 20.3], [-1.7, 13.91, 20.3], [-5.02, 9.53, 20.38], [1.61, 4.53, 20.38], [3.31, 7.03, 21.78], [-0.02, 11.72, 22.0], [3.32, 4.69, 22.0], [-3.32, 9.37, 22.0], [0.02, 7.03, 22.0], [-3.31, 11.72, 22.22], [5.02, 9.22, 23.62], [-1.61, 14.22, 23.62], [1.7, 9.22, 23.71], [1.7, 4.84, 23.71], [0.07, 2.35, 25.12], [3.31, 7.03, 25.29], [-0.01, 4.7, 25.32], [6.61, 9.38, 25.31], [-3.4, 11.75, 25.29], [-0.02, 16.41, 25.5], [-1.92, 9.47, 26.68], [-1.84, 13.94, 26.82], [-5.19, 9.41, 27.27], [1.52, 4.58, 27.09], [3.23, 7.12, 28.51], [-0.13, 11.75, 28.5], [3.22, 4.68, 28.69], [-3.22, 9.34, 28.46], [0.1, 6.94, 28.74], [-3.45, 11.61, 28.77], [5.15, 9.23, 29.86], [-1.33, 14.1, 29.95], [1.15, 9.38, 7.5], [1.15, 14.06, 7.5], [-3.16, 7.03, 8.57], [0.1, 2.34, 8.87], [3.13, 14.08, 8.69], [3.13, 9.35, 8.69], [0.13, 16.4, 8.93], [3.38, 11.72, 8.75], [-1.52, 9.33, 10.15], [-1.52, 4.73, 10.15], [-4.8, 9.25, 10.58], [1.83, 14.18, 10.58], [-0.0, 11.72, 11.88], [-3.25, 7.03, 12.04], [0.0, 14.05, 12.06], [0.0, 9.39, 12.06], [3.33, 11.72, 12.04], [-0.07, 7.03, 12.19], [4.93, 9.53, 13.64], [-1.7, 4.53, 13.64], [1.61, 9.53, 13.73], [1.61, 13.91, 13.73], [-3.32, 7.03, 15.13], [-0.02, 2.34, 15.35], [3.32, 14.06, 15.35], [3.32, 9.37, 15.35], [0.02, 16.41, 15.35], [3.32, 11.72, 15.57], [-1.61, 9.22, 16.97], [-1.61, 4.84, 16.97], [-4.93, 9.22, 17.06], [1.7, 14.22, 17.06], [0.0, 11.72, 18.46], [-3.3, 7.03, 18.67], [0.0, 14.06, 18.68], [0.0, 9.37, 18.68], [3.3, 11.72, 18.68], [-0.0, 7.03, 18.89], [4.93, 9.53, 20.3], [-1.7, 4.53, 20.3], [1.61, 9.53, 20.38], [1.61, 13.91, 20.38], [-3.32, 7.03, 21.78], [-0.02, 2.34, 22.0], [3.32, 14.06, 22.0], [3.32, 9.37, 22.0], [0.02, 16.41, 22.0], [3.32, 11.72, 22.22], [-1.61, 9.22, 23.62], [-1.61, 4.84, 23.62], [-4.93, 9.22, 23.71], [1.7, 14.22, 23.71], [0.06, 11.73, 25.18], [-3.3, 7.03, 25.29], [-0.03, 14.08, 25.33], [-0.02, 9.36, 25.32], [3.26, 11.76, 25.27], [0.01, 7.03, 25.54], [4.75, 9.59, 26.72], [-1.81, 4.56, 26.85], [1.46, 9.49, 27.25], [1.53, 14.01, 27.22], [-3.5, 7.01, 28.75], [0.01, 2.42, 28.74], [-3.2, 4.67, 28.58], [3.4, 9.45, 28.46], [-0.07, 16.38, 28.53], [3.09, 11.75, 28.96], [-1.41, 9.43, 29.81], [-1.5, 4.73, 30.14], [-2.49, 10.35, 42.9], [1.12, 10.36, 42.45], [-0.95, 12.23, 40.36], [2.64, 12.23, 39.85], [0.61, 10.36, 37.6], [-2.42, 12.23, 37.12], [2.08, 12.15, 35.06], [-0.82, 10.16, 34.38], [-2.85, 12.06, 32.54], [0.52, 11.75, 31.56], [-2.49, 14.1, 42.9], [1.12, 14.11, 42.45], [-0.95, 15.98, 40.36], [-4.0, 6.61, 39.85], [0.61, 14.11, 37.6], [4.21, 6.61, 37.12], [-4.54, 6.69, 35.03], [-0.7, 14.09, 34.25], [3.85, 6.76, 32.55], [0.57, 16.41, 31.54], [4.14, 8.48, 42.9], [-5.51, 8.48, 42.45], [5.68, 10.36, 40.36], [-4.0, 10.36, 39.85], [0.61, 17.86, 37.6], [4.21, 10.36, 37.12], [-4.5, 10.38, 34.98], [5.83, 8.66, 34.38], [3.54, 10.46, 32.57], [0.72, 1.58, 31.61], [4.14, 12.23, 42.9], [1.12, 2.86, 42.45], [-0.95, 4.73, 40.36], [2.64, 4.73, 39.85], [0.61, 2.86, 37.6], [-2.42, 4.73, 37.12], [2.1, 4.74, 34.74], [-0.95, 2.95, 34.41], [2.9, 14.08, 32.64], [1.82, 4.77, 30.52], [-2.49, 6.6, 42.9], [1.12, 6.61, 42.45], [-0.95, 8.48, 40.36], [2.64, 8.48, 39.85], [0.61, 6.61, 37.6], [-2.42, 8.48, 37.12], [2.14, 8.45, 34.98], [-0.95, 6.53, 34.36], [-3.12, 8.41, 32.51], [0.87, 7.94, 31.6]], "relaxed_positions_A": [[-5.48, 9.38, 7.5], [1.15, 4.69, 7.5], [3.47, 7.03, 8.57], [0.1, 11.72, 8.87], [3.13, 4.71, 8.69], [-3.5, 9.35, 8.69], [0.13, 7.03, 8.93], [-3.25, 11.72, 8.75], [5.11, 9.33, 10.15], [-1.52, 14.11, 10.15], [1.83, 9.25, 10.58], [1.83, 4.8, 10.58], [-0.0, 2.34, 11.88], [3.39, 7.03, 12.04], [0.0, 4.67, 12.06], [0.0, 0.01, 12.06], [-3.3, 11.72, 12.04], [-0.07, 16.41, 12.19], [-1.7, 9.53, 13.64], [-1.7, 13.91, 13.64], [-5.02, 9.53, 13.73], [1.61, 4.53, 13.73], [3.31, 7.03, 15.13], [-0.02, 11.72, 15.35], [3.32, 4.69, 15.35], [-3.32, 9.37, 15.35], [0.02, 7.03, 15.35], [-3.31, 11.72, 15.57], [5.02, 9.22, 16.97], [-1.61, 14.22, 16.97], [1.7, 9.22, 17.06], [1.7, 4.84, 17.06], [0.0, 2.34, 18.46], [3.33, 7.03, 18.67], [0.0, 4.69, 18.68], [0.0, 0.0, 18.68], [-3.33, 11.72, 18.68], [-0.0, 16.41, 18.89], [-1.7, 9.53, 20.3], [-1.7, 13.91, 20.3], [-5.02, 9.53, 20.38], [1.61, 4.53, 20.38], [3.31, 7.03, 21.78], [-0.02, 11.72, 22.0], [3.32, 4.69, 22.0], [-3.32, 9.37, 22.0], [0.02, 7.03, 22.0], [-3.31, 11.72, 22.22], [5.02, 9.22, 23.62], [-1.61, 14.22, 23.62], [1.7, 9.22, 23.71], [1.7, 4.84, 23.71], [0.06, 2.35, 25.13], [3.31, 7.02, 25.32], [-0.0, 4.7, 25.33], [6.61, 9.38, 25.32], [-3.4, 11.76, 25.31], [-0.02, 16.41, 25.5], [-1.93, 9.47, 26.69], [-1.85, 13.95, 26.84], [-5.19, 9.42, 27.25], [1.52, 4.59, 27.12], [3.22, 7.12, 28.52], [-0.14, 11.74, 28.57], [3.26, 4.67, 28.75], [-3.22, 9.33, 28.46], [0.09, 6.93, 28.75], [-3.45, 11.61, 28.76], [5.14, 9.29, 29.86], [-1.32, 14.1, 29.99], [1.15, 9.38, 7.5], [1.15, 14.06, 7.5], [-3.16, 7.03, 8.57], [0.1, 2.34, 8.87], [3.13, 14.08, 8.69], [3.13, 9.35, 8.69], [0.13, 16.4, 8.93], [3.38, 11.72, 8.75], [-1.52, 9.33, 10.15], [-1.52, 4.73, 10.15], [-4.8, 9.25, 10.58], [1.83, 14.18, 10.58], [-0.0, 11.72, 11.88], [-3.25, 7.03, 12.04], [0.0, 14.05, 12.06], [0.0, 9.39, 12.06], [3.33, 11.72, 12.04], [-0.07, 7.03, 12.19], [4.93, 9.53, 13.64], [-1.7, 4.53, 13.64], [1.61, 9.53, 13.73], [1.61, 13.91, 13.73], [-3.32, 7.03, 15.13], [-0.02, 2.34, 15.35], [3.32, 14.06, 15.35], [3.32, 9.37, 15.35], [0.02, 16.41, 15.35], [3.32, 11.72, 15.57], [-1.61, 9.22, 16.97], [-1.61, 4.84, 16.97], [-4.93, 9.22, 17.06], [1.7, 14.22, 17.06], [0.0, 11.72, 18.46], [-3.3, 7.03, 18.67], [0.0, 14.06, 18.68], [0.0, 9.37, 18.68], [3.3, 11.72, 18.68], [-0.0, 7.03, 18.89], [4.93, 9.53, 20.3], [-1.7, 4.53, 20.3], [1.61, 9.53, 20.38], [1.61, 13.91, 20.38], [-3.32, 7.03, 21.78], [-0.02, 2.34, 22.0], [3.32, 14.06, 22.0], [3.32, 9.37, 22.0], [0.02, 16.41, 22.0], [3.32, 11.72, 22.22], [-1.61, 9.22, 23.62], [-1.61, 4.84, 23.62], [-4.93, 9.22, 23.71], [1.7, 14.22, 23.71], [0.04, 11.73, 25.17], [-3.33, 7.02, 25.32], [-0.03, 14.07, 25.34], [-0.02, 9.36, 25.33], [3.24, 11.77, 25.29], [0.01, 7.03, 25.54], [4.73, 9.58, 26.71], [-1.79, 4.56, 26.89], [1.46, 9.49, 27.24], [1.53, 14.0, 27.21], [-3.47, 7.0, 28.7], [-0.01, 2.41, 28.76], [-3.21, 4.67, 28.6], [3.4, 9.45, 28.46], [-0.08, 16.39, 28.57], [3.12, 11.75, 28.92], [-1.44, 9.36, 29.82], [-1.54, 4.73, 30.22], [-2.51, 10.36, 42.78], [1.1, 10.36, 42.33], [-0.97, 12.24, 40.24], [2.62, 12.24, 39.72], [0.59, 10.36, 37.48], [-2.45, 12.24, 36.99], [2.06, 12.1, 35.03], [-0.73, 10.17, 34.35], [-2.74, 12.0, 32.56], [0.61, 11.7, 31.55], [-2.51, 14.11, 42.78], [1.1, 14.11, 42.33], [-0.97, 15.99, 40.24], [-4.02, 6.61, 39.72], [0.59, 14.11, 37.48], [4.19, 6.61, 36.99], [-4.55, 6.74, 35.02], [-0.68, 14.1, 34.13], [3.96, 6.84, 32.53], [0.69, 16.48, 31.52], [4.12, 8.48, 42.78], [-5.54, 8.49, 42.33], [5.66, 10.36, 40.24], [-4.02, 10.36, 39.72], [0.59, 17.86, 37.48], [4.19, 10.36, 36.99], [-4.51, 10.39, 34.91], [5.92, 8.68, 34.33], [3.64, 10.5, 32.63], [0.76, 1.62, 31.63], [4.12, 12.23, 42.78], [1.1, 2.86, 42.33], [-0.97, 4.74, 40.24], [2.62, 4.74, 39.72], [0.59, 2.86, 37.48], [-2.45, 4.74, 36.99], [2.11, 4.75, 34.57], [-0.92, 2.97, 34.38], [2.94, 14.1, 32.83], [1.88, 4.77, 30.61], [-2.51, 6.61, 42.78], [1.1, 6.61, 42.33], [-0.97, 8.49, 40.24], [2.62, 8.49, 39.72], [0.59, 6.61, 37.48], [-2.45, 8.49, 36.99], [2.13, 8.47, 34.9], [-0.9, 6.51, 34.33], [-3.02, 8.4, 32.62], [0.92, 7.92, 31.61]], "largest_force_eV_per_A": 0.043}, "notes_on_the_results": {"warnings": ["Ca₃SiO's bare levels, and so the dipole, are those of its partly filled plane, and may be far from a real surface's. So may the line-up, where the crystals hardly bond.", "The Fermi level has reached r²SCAN's own valence band, whose carriers hold it back, so the barriers are less sure. The edges are read just behind the relaxed atoms.", "The joined cell has rearranged, moving an atom of Tb in Tb by 1.5 Å, and another search could end elsewhere."]}, "run_times": ["structure search with the learned potential PET-MAD and D3 (190 atoms): 413 s on 16 vCPUs (AMD EPYC).", "r²SCAN+rVV10 potentials and edges of a bulk crystal in our DFT code (20 atoms): 6 s on 16 vCPUs (AMD EPYC).", "HSE06 band edges of a bulk crystal in our DFT code (20 atoms): 9 s on 60 vCPUs (AMD EPYC).", "r²SCAN+rVV10 relaxation of a slab in our DFT code, 4 runs (50 to 190 atoms): 93 to 2,542 s each on 16 vCPUs (Intel Xeon).", "r²SCAN+rVV10 single point of a slab in our DFT code, 3 runs (190 atoms): 491 to 1,151 s each on 60 vCPUs (AMD EPYC, Intel Xeon).", "r²SCAN+rVV10 relaxation of a slab in our DFT code, 3 runs (140 atoms): 902 to 1,434 s each on 16 vCPUs (Intel Xeon).", "r²SCAN+rVV10 single point of a slab in our DFT code, 3 runs (140 atoms): 1,288 to 3,072 s each on 16 vCPUs (AMD EPYC, Intel Xeon).", "r²SCAN+rVV10 single point of a slab in our DFT code (50 atoms): 217 s on 16 vCPUs (Intel Xeon)."]}